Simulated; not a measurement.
{"reaction": "W(CO)5 + NH3 → WH(NH2)(CO)5", "what": "Oxidative addition in the gas: the metal inserts into the N–H bond of NH3.", "about": "One reaction of two uncharged molecules in the gas. The first is a precursor for atomic layer or chemical vapour deposition, a fragment of one or the product of its earlier exchanges, and the other a co-reactant, etchant, by-product or radical that it may meet. Such reactions run where doses overlap, and are only analogues of those on a surface. The reaction was listed by rule, so the same pair may react faster in another way, and its molecules may never have been made. Each is taken as a monomer, though some, such as BH3 and many of Al's, dimerise. Formulas show which atoms are joined, and no multiple bonds.", "method": {"program": "PySCF 2.15.1, in Gaussian basis sets with density fitting. Elements beyond Kr have scalar-relativistic core potentials, and lighter ones no relativity.", "search": "The learned potential OrbMol-v2 searched each molecule's shapes, conformers and spins. It sought the path from random guesses with the bonds half made, and by drawing the free molecules together, and followed each saddle down on both sides. Isomers of one complex are taken to interconvert freely.", "structures": "The lowest few forms of each molecule and the lowest path's saddles were relaxed in ωB97X-D3(BJ), in def2-TZVP with def2-SVP on C and H. So were that path's intermediates, and the reactants' complex and the deepest one where the potential binds them by over 34 kJ/mol, in one whole spin. That functional also gave the harmonic vibrations (by finite differences), the dipoles, the Mayer bond orders and the Hirshfeld charges, whose free atoms are spherical, spin-restricted Hartree–Fock ones.", "energies": "Single points on those structures in def2-TZVPD, with no counterpoise correction. ωB97M-V is the main method, and each molecule has the spin that is lowest in it. Open shells are unrestricted, and so is a singlet saddle, pair's complex or molecule with a partly filled d shell, where ωB97X-D3(BJ) finds that lower. Those states were tested for stability only in that functional, from which the others start. The d⁰ molecules of Cr, Ru and Os were tested too, unless a doubt says otherwise, but are taken as open shells only where all four functionals prefer that by 8 kJ/mol or more, since exact exchange favours it. Other singlet molecules are restricted and untested. r²SCAN has no exact exchange, and usually puts barriers too low. Spin–orbit coupling is left out, but for the levels of free O, OH and halogen atoms, which are from separate first-order PBE0 runs in our DFT code.", "CCSD(T)": "On restricted Hartree–Fock orbitals with a frozen core, in def2-TZVPP, plus MP2's change on going to def2-QZVPP. It isn't extrapolated to a complete basis. Transition metals' outer s and p shells, and the d shells of Ga to Br and In to I, are correlated in these valence bases with no counterpoise correction, which overbinds their saddles and complexes (by up to 26 kJ/mol, or 39%, in a few tests in MP2).", "thermal_terms": "Ideal gases at 1 bar, of rigid rotors with unscaled harmonic vibrations, each in one conformer. The entropy of modes under about 100 cm⁻¹ is damped by Grimme's formula. All the methods share these terms.", "rates": "Transition-state theory from the free reactants over each saddle, with Eckart's tunnelling. That is in series with their meeting, as hard spheres 5 Å across, and with the products' parting, by detailed balance with such a meeting (or for a single product, with its falling apart at kT/h). They're forward rates, in the limit of high pressure, with any complex in a steady state. An error of 10 kJ/mol changes one eightfold at 300 °C. The shared entropies' error can be tenfold too, and isn't in the spread."}, "known_errors": ["Against measurements on small molecules, ωB97M-V missed three of our five marks. Its reaction enthalpies are off by 7 kJ/mol on average (8%) in 27 cases with no transition metal, which passed, and by 20 (24%) in 14 with one, which missed. Its 16 rates of abstraction are off threefold on average, which passed. Its 12 other rates are off twentyfold, and their changes between like cases by 106%, which missed. The worst are its only two of transition metals: Ti(NMe2)4 with NH3 is ten million times too slow, for no known reason, and Fe(CO)4 with H2, which changes spin, 20,000 times too fast. Its 20 activation energies are off by 7 kJ/mol (42%), which missed. In that order CCSD(T), which lacks that Ti case, is off by 6%, 16%, elevenfold, eightfold and 21%. Four more cases have no calculated rate. Nearly all the rates are of silanes and germanes, and none is of Mo, W, Ru, Rh or Ir, nor of an exchange between centres, a silylation, an addition to an oxo or a transfer of O.", "In 47 random cases with a rate, most of them small, a separate search from other random starts gave one over ten times higher in 1 (2%), by 300,000 times, and over ten times lower in 2.", "DFT refines only the potential's lowest saddle for a stage, unless that fails. "], "molecules": {"W(CO)5": {"spin": "singlet", "charges_e": ["W +0.13"], "dipole_D": 3.02, "symmetry_number": 4}, "NH3": {"spin": "singlet", "reacting_bonds": ["N–H 1.01 Å, order 1.00"], "charges_e": ["N -0.33"], "dipole_D": 1.7, "symmetry_number": 3}, "WH(NH2)(CO)5": {"spin": "singlet", "reacting_bonds": ["W–N 2.09 Å, order 0.87", "W–H 1.76 Å, order 0.66"], "charges_e": ["W +0.12"], "dipole_D": 1.06, "symmetry_number": 1}}, "the_parted_bond_in_the_product": "N–H 3.68 Å, order 0.04", "reaction_enthalpy_at_298_K_kJ_mol": {"ωB97M-V": -10.1, "PW6B95-D3(BJ)": 15.6, "PBE0-D3(BJ)": 15.5, "r²SCAN-D4": 16.7, "CCSD(T)": -2.8, "range": "26.8 kJ/mol, 221% of their mean size", "signs": "differ"}, "of_which_zero_point_kJ_mol": -4.4, "reaction_entropy_at_298_K_J_mol_K": -134.0, "ωB97M-V_reaction_free_energy_at_1_bar_kJ_mol": {"100 °C": 39.9, "200 °C": 53.1, "300 °C": 65.9, "400 °C": 78.5}, "paths": [{"whole_spin": "singlet", "tries": 192, "path": "The lowest found. A lower one may exist.", "stages": [{"saddle_between": "the reactants' complex and the product, by descents in DFT", "imaginary_mode_cm-1": "1037i", "enthalpy_over_the_free_reactants_at_298_K_kJ_mol": {"ωB97M-V": 75.4, "PW6B95-D3(BJ)": 87.5, "PBE0-D3(BJ)": 83.6, "r²SCAN-D4": 76.6, "CCSD(T)": 72.5, "range": "15.0 kJ/mol, 19% of their mean size", "signs": "agree"}, "of_which_zero_point_kJ_mol": -7.1, "entropy_at_298_K_J_mol_K": -138.5, "parting": ["N–H 1.71 Å, order 0.22"], "forming": ["W–N 2.23 Å, order 0.65", "W–H 1.73 Å, order 0.58"], "other_bonds_between_the_two": ["C–H 1.90 Å, order 0.13"], "charge_on_the_first_reactants_atoms_e": 0.11, "structure_Å": "W 0.00 0.00 0.00; C -0.34 1.72 -1.08; O -0.51 2.70 -1.66; C -1.73 -0.95 -0.91; O -2.67 -1.42 -1.33; C 1.14 -0.83 -1.50; O 1.81 -1.27 -2.31; C 1.74 0.76 0.63; O 2.74 1.20 1.01; C 0.29 -1.62 1.25; O 0.46 -2.50 1.95; N -1.64 0.64 1.36; H -1.63 0.31 2.32; H 0.03 0.99 1.42; H -1.87 1.62 1.40"}], "lowest_complexes_found": [{"what": "the reactants' complex", "enthalpy_over_the_free_reactants_at_298_K_kJ_mol": {"ωB97M-V": -132.6, "PW6B95-D3(BJ)": -131.3, "PBE0-D3(BJ)": -136.9, "r²SCAN-D4": -136.7, "range": "5.6 kJ/mol, 4% of their mean size", "signs": "agree"}, "entropy_at_298_K_J_mol_K": -137.0, "parting": ["N–H 1.01 Å, order 0.97"], "forming": ["W–N 2.34 Å, order 0.40", "W–H 2.87 Å, order 0.00"], "charge_on_the_first_reactants_atoms_e": -0.27}]}], "rates": {"°C": [100, 200, 300, 400], "log10_rate_constant_cm3_per_molecule_and_s": {"ωB97M-V": [-23.9, -21.6, -20.0, -18.9], "PW6B95-D3(BJ)": [-25.6, -22.9, -21.1, -19.8], "PBE0-D3(BJ)": [-25.0, -22.5, -20.8, -19.5], "r²SCAN-D4": [-24.1, -21.7, -20.1, -19.0], "CCSD(T)": [-23.5, -21.3, -19.8, -18.6], "range": [2.1, 1.6, 1.3, 1.2]}, "ωB97M-V_log10_chance_per_collision": [-14.6, -12.4, -10.9, -9.7], "ωB97M-V_limited_at_300_°C_by": "a saddle", "ωB97M-V_tunnelling_factor_at_the_highest_saddle": [2.1, 1.6, 1.4, 1.2]}, "doubts": ["A single product has to lose its energy in collisions, so at a reactor's low pressure the rate can be far lower, or the product may fall apart in another way.", "Some of these results are doubtful; see the notes after them."], "notes_on_the_results": {"doubts": ["At 100 °C and 1 bar a complex's free energy in ωB97M-V is 81 kJ/mol under both the free reactants' and the products'. So once collisions have cooled it the pair can be held there, and the products may come far more slowly than this rate, which counts only free reactants.", "The product's values are for its lowest isomer, whose new ligands are 146° apart. The path may end in a higher isomer that has them side by side, and no way between the two was sought."]}, "run_times": ["search over shapes, conformers and spins, with the learned potential OrbMol-v2, 3 runs (4 to 15 atoms): 12 to 123 s each on 4 vCPUs (AMD EPYC).", "ωB97X-D3(BJ) relaxations and vibrations, and single points in four functionals, in PySCF (11 atoms): 1,196 s on 8 vCPUs (AMD EPYC).", "ωB97X-D3(BJ) relaxations and vibrations, and single points in four functionals, in PySCF (4 atoms): 16 s on 4 vCPUs (AMD EPYC).", "ωB97X-D3(BJ) relaxations and vibrations, and single points in four functionals, in PySCF (15 atoms): 2,931 s on 16 vCPUs (Intel Xeon).", "search for a reaction's path, with the learned potential OrbMol-v2, 3 runs (15 atoms): 254 to 344 s each on 16 vCPUs (AMD EPYC, Intel Xeon).", "ωB97X-D3(BJ) saddle search and vibrations, and single points in four functionals, in PySCF (15 atoms): 3,249 s on 16 vCPUs (AMD EPYC).", "ωB97X-D3(BJ) relaxation of a complex, its vibrations, and single points in four functionals, in PySCF (15 atoms): 1,607 s on 16 vCPUs (Intel Xeon).", "CCSD(T) in a triple-zeta basis, and MP2 in that and a quadruple-zeta one, in PySCF, 3 runs (11 to 15 atoms): 2,952 to 7,965 s each on 32 vCPUs (AMD EPYC).", "CCSD(T) in a triple-zeta basis, and MP2 in that and a quadruple-zeta one, in PySCF (4 atoms): 8 s on 4 vCPUs (AMD EPYC)."]}